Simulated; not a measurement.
{"series": "Pb at the Σ5 (310)[001] symmetric tilt boundary of fcc metals", "what_changes": "the host", "about": "These values are gathered from the members' own records, and the series may have further members that aren't given here. A pair of members is compared in the methods that have both. The methods disagree on it if two put it in opposite orders, each by more than any stated margin, and it's otherwise too close to tell if one is within that margin. Signs are counted likewise. A percentage is null where the mean size is within the margin. Agreement between methods doesn't show that they're right.", "quantities": [{"quantity": "segregation energy, in eV: the guest's lowest form at the boundary less its lowest in the bulk, so negative where it's bound", "methods_and_checks": [{"for": ["Ni"], "about": "In our tests on 14 cases in metals, twice the area moved the lowest segregation energy by 0.04 eV on average (6% of the mean size, and at most 0.20 eV), and the change in the work of separation by 0.05 eV on average (5% of the mean size, and at most 0.39 eV). Harder searches on other potentials found a form over 0.05 eV lower, in the bulk or at the boundary, in none of 40 random cases, and on the faces in 1 of 40. This sort missed its lab check, of segregation energies in metals. Differences between guests' enthalpies in one metal were off by 0.43 eV, or 139% of their measured size. The median of three of our higher-energy boundaries stood for a polycrystal. Ours is the lowest site's energy at 0 K, while a measurement is made hot, and averages over many sites."}, {"for": ["Cu", "Au"], "about": "r²SCAN relaxations, from a learned potential's search, with the other methods as single points on those structures, scaled to their own lattices. They're at 0 K, with one guest in a small periodic cell. In our tests on 14 cases in metals, twice the area moved the lowest segregation energy by 0.04 eV on average (6% of the mean size, and at most 0.20 eV), and the change in the work of separation by 0.05 eV on average (5% of the mean size, and at most 0.39 eV). Harder searches on other potentials found a form over 0.05 eV lower, in the bulk or at the boundary, in none of 40 random cases, and on the faces in 1 of 40. This sort missed its lab check, of segregation energies in metals. Differences between guests' enthalpies in one metal were off by 0.43 eV, or 139% of their measured size. The median of three of our higher-energy boundaries stood for a polycrystal. Ours is the lowest site's energy at 0 K, while a measurement is made hot, and averages over many sites."}], "members": [{"member": "Ni"}, {"member": "Cu", "r²SCAN": -1.39, "PBEsol": -1.42, "RPBE": -1.22}, {"member": "Au", "r²SCAN": -0.95, "PBEsol": -1.03, "RPBE": -0.85}]}, {"quantity": "change in the ideal work of separation, in eV for each guest, when the boundary is parted into two free faces, with the guest in its lowest form on or just under either face", "methods_and_checks": [{"for": ["Ni"], "about": "In our tests on 14 cases in metals, twice the area moved the lowest segregation energy by 0.04 eV on average (6% of the mean size, and at most 0.20 eV), and the change in the work of separation by 0.05 eV on average (5% of the mean size, and at most 0.39 eV). Harder searches on other potentials found a form over 0.05 eV lower, in the bulk or at the boundary, in none of 40 random cases, and on the faces in 1 of 40. This sort passed its lab check, of the sign of a guest's effect on cohesion in metals. Most of those measurements are loose, and the size of the change is unchecked."}, {"for": ["Cu", "Au"], "about": "r²SCAN relaxations, from a learned potential's search, with the other methods as single points on those structures, scaled to their own lattices. They're at 0 K, with one guest in a small periodic cell. In our tests on 14 cases in metals, twice the area moved the lowest segregation energy by 0.04 eV on average (6% of the mean size, and at most 0.20 eV), and the change in the work of separation by 0.05 eV on average (5% of the mean size, and at most 0.39 eV). Harder searches on other potentials found a form over 0.05 eV lower, in the bulk or at the boundary, in none of 40 random cases, and on the faces in 1 of 40. This sort passed its lab check, of the sign of a guest's effect on cohesion in metals. Most of those measurements are loose, and the size of the change is unchecked."}], "members": [{"member": "Ni"}, {"member": "Cu", "r²SCAN": -1.28, "PBEsol": -1.17, "RPBE": -1.05}, {"member": "Au", "r²SCAN": -0.63, "PBEsol": -0.66, "RPBE": -0.37}]}]}